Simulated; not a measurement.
{"title": "C dissolved in V₂N, between its sites and at its vacancies", "series": ["C in conducting nitrides, at vacancies", "C in conducting nitrides, between the sites", "Light impurities in V₂N, at N vacancies", "Light impurities in V₂N, at V vacancies", "Light impurities in V₂N, between the sites"], "method": "Plane-wave PAW DFT in VASP 6.6.1, in a neutral periodic cell of the ideal crystal, of fixed size, with no spin–orbit coupling. The supercells have no spin, though PBEsol tested the guest's main structures for a moment. The learned potentials PET-MAD-S 1.6 and PET-OMat-S 1.0 proposed structures and shaped the optimiser's steps, and give none of the values. r²SCAN relaxed them with quicker settings: a coarse 2×2×2 k-mesh, a smearing of 0.2 eV, a cutoff of 400 eV, and softer PAW datasets, some with fewer semicore shells. Those also gave the guest's force constants, by central differences with the host held still. Its final energies are single points at 500 eV, with the recommended or harder datasets, on a 6×6×6 mesh in the coarse mesh's density (Harris's energy), extrapolated from a smearing of 0.1 eV to none. For those each structure was given any symmetry that it had within 0.1 Å, and stretched to those datasets' lattice, which was relaxed at 800 eV. r²SCAN+rVV10, PBEsol and RPBE gave single points at those structures on the coarse mesh, stretched to each one's own lattice (for r²SCAN+rVV10 only to first order, by the pressure), and take r²SCAN's correction for the mesh and its force constants. Each relaxed its own gases and elements.", "search": "Each potential relaxed the guest from starts all over the crystal and within 2.8 Å of each vacancy, and shook the lowest forms. Forms with a neighbour of another element in the vacancy, and the guest at that neighbour's site, were also sought. r²SCAN screened the unlike low ones by single points, and relaxed the likeliest. A lower form can be missed, and the guest meets no other defect or guest. Twenty random cases were searched again, harder and from another seed but with the same potentials. They gave no lower interstitial, and one trap that was 0.04 eV lower. ", "definitions": "A solution energy is that of putting one guest atom in the crystal, in the lowest form found, and is positive where that costs energy. It's static unless it has the zero-point energies, of the guest and the gas alone. At a vacancy the guest may take the empty site or lie beside it, and the removed atom joins its own pure element (N₂ gas; body-centred cubic V), so those energies are lower in a crystal that is poor in that element, and the sites are not for one equilibrium. A binding energy is that gained when an interstitial guest meets a vacancy that is already there. A solubility is the guests per host atom in equilibrium with 1 bar of each named gas, for an ideal gas and guests that don't meet. Above about −2 it only says how far the guest's activity must fall for the solution to be dilute, and any compound that the guest forms with the host would cap it. Values at a temperature count the guest's own harmonic vibrations and its equivalent places, but not the host's vibrations, expansion, melting or changes of phase, which can be worth a decade or two. A relaxation volume is the defect's swelling of the crystal at a fixed shape: the rise in the cell's pressure times its volume, over the bulk modulus for an even scaling of the perfect crystal. A free crystal's can differ much where the crystal is anisotropic or its atoms shift under pressure, and a small one even in sign. The strain energy is roughly what the even swelling would release, and hasn't been taken off.", "known_errors": "We found no sound measurement for this sort of guest and host, so these values are unchecked. In tests, a still finer mesh moved solution and binding energies by up to 0.07 eV (6%) in eight cases, harder datasets at 600 eV by up to 0.04 eV (1%) in six, and a self-consistent density moved five solution energies by up to 0.03 eV (1%). Seventeen metals' vacancies were within 3% of a second program's. The fine mesh's own correction can be 0.6 eV (20 to 60%), so the other methods, which borrow it, aren't wholly independent. The cell's size wasn't tested. Relaxation volumes come from the coarse mesh, and were up to 12% off for five interstitials, and probably about 20% for copper's vacancy, though one doubtful test gave 50%.", "doubts": ["Some of these results are doubtful; see the notes after them."], "host": {"name": "V₂N", "structure": "ε-Fe₂N type, a hexagonal metal with half its octahedral holes filled", "space_group": "P-31m (162)", "r²SCAN lattice constants, Å": [4.882, 4.882, 4.52], "r²SCAN bulk modulus, under a uniform stretch with no relaxation, GPa": 287, "supercell": "108 sites, about 11 Å or more from their images", "formation energy, eV per atom": {"r²SCAN": -1.08, "r²SCAN+rVV10": -1.13, "PBEsol": -1.12, "RPBE": -0.84}, "r²SCAN mean Bader charges, e": {"V": 0.87, "N": -1.75}}, "forms": {"as an interstitial": {"solution energy, eV": {"from diamond": {"static": {"r²SCAN": -0.1, "r²SCAN+rVV10": -0.12, "PBEsol": -0.09, "RPBE": -0.04}}, "from CH₄, leaving H₂": {"static": {"r²SCAN": 1.24, "r²SCAN+rVV10": 1.1, "PBEsol": 1.2, "RPBE": 1.4}, "with zero-point energies": {"r²SCAN": 0.7, "r²SCAN+rVV10": 0.56, "PBEsol": 0.67, "RPBE": 0.88}}}, "agreement": "r²SCAN, r²SCAN+rVV10, PBEsol and RPBE put the static solution energy from diamond from -0.12 to -0.04 eV, a spread of 80% of r²SCAN's value.", "log₁₀ of the solubility in this form": {"under CH₄ and H₂": {"100 °C": {"r²SCAN": -6.7, "r²SCAN+rVV10": -4.8, "PBEsol": -6.4, "RPBE": -9.2}, "400 °C": {"r²SCAN": -1.4, "r²SCAN+rVV10": -0.4, "PBEsol": -1.3, "RPBE": -2.8}, "800 °C": {"r²SCAN": 1.3, "r²SCAN+rVV10": 2.0, "PBEsol": 1.3, "RPBE": 0.4}}}, "r²SCAN's lowest form": {"form": "The guest lies 1.88 Å from the nearest site, which is one of V. Site with no atom of its own within 0.7 Å: N (2.1 Å from the guest). An atom of N (4.2 Å from the guest) lies off the sites, or shares one.", "guest's nearest atoms' distances, Å": {"V": [1.96, 1.96, 1.96, 2.05, 2.05, 2.05], "N": [2.53]}, "guest's Bader charge, e": -1.76, "guest's Bader volume, Å³": 10.1, "quanta of the guest's vibrations, meV": [84, 84, 85], "relaxation volume, Å³": 4.8, "strain energy of the fixed cell, eV": 0.02, "atoms around the guest (x y z from it, Å)": "V 0.79 -1.46 -1.04; V 0.87 1.41 -1.04; V -1.66 0.05 -1.04; V 1.60 0.02 1.28; V -0.82 1.37 1.28; V -0.78 -1.39 1.28; N 0.00 0.00 2.53; N 2.46 1.41 0.14; N -0.01 -2.83 0.14; N -2.45 1.42 0.14; V 3.29 -0.04 -0.95; V -1.61 2.87 -0.95; V -1.68 -2.83 -0.95; V 1.66 -2.82 1.25; V 1.61 2.84 1.25; V -3.27 -0.02 1.25"}, "other low forms": [{"static energy over that form, eV": {"r²SCAN": 0.06, "r²SCAN+rVV10": 0.06, "PBEsol": 0.08, "RPBE": 0.06}, "in r²SCAN": {"form": "The guest is on a site of N, 0.01 Å from its centre. Site with no atom of its own within 0.7 Å: N (2.8 Å from the guest). An atom of N (3.5 Å from the guest) lies off the sites, or shares one. An atom of N (3.5 Å from the guest) lies off the sites, or shares one.", "guest's nearest atoms' distances, Å": {"V": [2.0, 2.0, 2.0, 2.0, 2.0, 2.0]}, "guest's Bader charge, e": -1.89, "guest's Bader volume, Å³": 10.6, "quanta of the guest's vibrations, meV": [81, 84, 87], "relaxation volume, Å³": 5.1, "strain energy of the fixed cell, eV": 0.02, "atoms around the guest (x y z from it, Å)": "V 0.85 -1.39 1.15; V -0.85 -1.39 -1.15; V 0.86 1.44 1.09; V -0.86 1.44 -1.09; V 1.62 -0.05 -1.17; V -1.62 -0.05 1.17; N -2.45 -1.40 0.01; N 2.45 -1.40 -0.01; V 1.65 2.81 -1.08; V -1.65 2.81 1.08; V 1.65 -2.82 -1.16; V -1.65 -2.82 1.16; V -3.27 -0.01 -1.16; V 3.27 -0.01 1.16"}}, {"static energy over that form, eV": {"r²SCAN": 0.14, "r²SCAN+rVV10": 0.15, "PBEsol": 0.2, "RPBE": 0.17}, "in r²SCAN": {"form": "The guest is on a site of N, 0.02 Å from its centre. An atom of N (3.6 Å from the guest) lies off the sites, or shares one.", "guest's nearest atoms' distances, Å": {"V": [1.99, 2.0, 2.0, 2.01, 2.01, 2.01]}, "guest's Bader charge, e": -1.86, "guest's Bader volume, Å³": 10.5, "quanta of the guest's vibrations, meV": [81, 85, 87], "relaxation volume, Å³": 5.2, "strain energy of the fixed cell, eV": 0.02, "atoms around the guest (x y z from it, Å)": "V -0.85 -1.40 -1.14; V 0.81 1.46 1.10; V 0.84 -1.39 1.17; V -0.78 1.41 -1.20; V -1.62 -0.04 1.18; V 1.64 -0.05 -1.16; N -2.45 -1.40 0.02; N 2.45 -1.42 0.02; N 0.00 2.84 -0.15; V -1.61 2.82 1.11; V 3.26 -0.01 1.17; V 1.65 -2.83 -1.13; V -3.28 -0.01 -1.14; V -1.65 -2.82 1.18"}}]}, "at the N vacancy": {"site": "N has 2 kinds of site, and its lowest vacancy found is on the Wyckoff site 2d with or without the guest.", "lone vacancy's formation energy, eV": {"r²SCAN": 3.64, "r²SCAN+rVV10": 3.81, "PBEsol": 3.77, "RPBE": 2.86}, "solution energy, with the making of the vacancy, eV": {"from diamond": {"static": {"r²SCAN": 1.31, "r²SCAN+rVV10": 1.46, "PBEsol": 1.6, "RPBE": 0.83}}, "from CH₄, leaving H₂": {"static": {"r²SCAN": 2.66, "r²SCAN+rVV10": 2.68, "PBEsol": 2.9, "RPBE": 2.27}, "with zero-point energies": {"r²SCAN": 2.12, "r²SCAN+rVV10": 2.14, "PBEsol": 2.37, "RPBE": 1.75}}}, "binding energy, eV": {"static": {"r²SCAN": 2.22, "r²SCAN+rVV10": 2.23, "PBEsol": 2.08, "RPBE": 1.99}, "with zero-point energies": {"r²SCAN": 2.22, "r²SCAN+rVV10": 2.23, "PBEsol": 2.08, "RPBE": 1.99}}, "agreement": "r²SCAN, r²SCAN+rVV10, PBEsol and RPBE put the static binding energy from 1.99 to 2.23 eV, a spread of 11% of r²SCAN's value.", "log₁₀ of the vacancies per host atom that would trap half of the guests": {"100 °C": {"r²SCAN": -30.3, "r²SCAN+rVV10": -30.4, "PBEsol": -28.3, "RPBE": -27.1}, "400 °C": {"r²SCAN": -16.7, "r²SCAN+rVV10": -16.8, "PBEsol": -15.7, "RPBE": -15.0}, "800 °C": {"r²SCAN": -10.4, "r²SCAN+rVV10": -10.5, "PBEsol": -9.8, "RPBE": -9.3}}, "in r²SCAN": {"form": "The guest is on a site of N, 0.0 Å from its centre.", "guest's nearest atoms' distances, Å": {"V": [2.0, 2.0, 2.0, 2.0, 2.0, 2.0]}, "guest's Bader charge, e": -1.85, "guest's Bader volume, Å³": 10.5, "quanta of the guest's vibrations, meV": [82, 86, 86], "relaxation volume, Å³": 1.0, "strain energy of the fixed cell, eV": 0.0, "atoms around the guest (x y z from it, Å)": "V -1.63 -0.04 1.16; V -0.78 1.43 -1.16; V -0.85 -1.39 -1.16; V 0.85 -1.39 1.16; V 0.78 1.43 1.16; V 1.63 -0.04 -1.16; N 0.00 2.83 0.00; N -2.45 -1.42 0.00; N 2.45 -1.42 0.00; V -1.62 2.84 1.16; V -1.65 -2.83 1.16; V -3.27 -0.02 -1.16; V 3.27 -0.02 1.16; V 1.65 -2.83 -1.16; V 1.62 2.84 -1.16"}}, "at the V vacancy": {"lone vacancy's formation energy, eV": {"r²SCAN": 2.73, "r²SCAN+rVV10": 2.87, "PBEsol": 2.99, "RPBE": 2.48}, "solution energy, with the making of the vacancy, eV": {"from diamond": {"static": {"r²SCAN": 2.64, "r²SCAN+rVV10": 2.77, "PBEsol": 2.87, "RPBE": 2.41}}, "from CH₄, leaving H₂": {"static": {"r²SCAN": 3.99, "r²SCAN+rVV10": 3.99, "PBEsol": 4.16, "RPBE": 3.86}, "with zero-point energies": {"r²SCAN": 3.45, "r²SCAN+rVV10": 3.45, "PBEsol": 3.64, "RPBE": 3.34}}}, "binding energy, eV": {"static": {"r²SCAN": -0.02, "r²SCAN+rVV10": -0.02, "PBEsol": 0.03, "RPBE": 0.02}, "with zero-point energies": {"r²SCAN": -0.02, "r²SCAN+rVV10": -0.02, "PBEsol": 0.03, "RPBE": 0.02}}, "agreement": "r²SCAN, r²SCAN+rVV10, PBEsol and RPBE put the static binding energy from -0.02 to 0.03 eV, and differ on its sign.", "note": "The guest is hardly bound, or repelled, at the places tried near that vacancy, and one further off may bind it more.", "in r²SCAN": {"form": "The guest lies 1.87 Å from the nearest site, which is one of V. Sites with no atom of their own within 0.7 Å: N (2.1 Å from the guest), V (3.6 Å from the guest). An atom of N (4.2 Å from the guest) lies off the sites, or shares one.", "guest's nearest atoms' distances, Å": {"V": [1.94, 1.96, 1.97, 2.03, 2.05, 2.07]}, "guest's Bader charge, e": -1.78, "guest's Bader volume, Å³": 10.3, "quanta of the guest's vibrations, meV": [82, 84, 86], "relaxation volume, Å³": 1.7, "strain energy of the fixed cell, eV": 0.0, "atoms around the guest (x y z from it, Å)": "V -0.83 1.50 0.92; V 1.65 0.06 1.05; V -0.78 -1.45 1.08; V 0.78 -1.38 -1.27; V -1.60 0.03 -1.29; V 0.82 1.39 -1.28; N 0.00 0.01 -2.53; N 0.00 -2.81 -0.14; N 2.45 1.43 -0.14; N -2.47 1.42 -0.16; V -3.24 -0.05 0.97; V 1.69 -2.81 0.95; V 1.60 2.87 0.95; V -1.65 -2.81 -1.24"}}}, "notes_on_the_results": {"doubts": ["This crystal has empty places, and in the lowest interstitial at least one of its atoms has left its own site, which may take a high barrier. The values assume that such an atom stays near, though it may go off altogether and leave the guest with a vacancy. By the quicker settings, the guest in the undisturbed crystal lies about 0.2 eV higher, and would have a higher solution energy, a stronger binding to vacancies and perhaps a lower barrier, by up to that much."]}, "run_times": ["a perfect crystal, relaxed in r²SCAN in VASP, 4 runs (1 to 9 atoms): 64 to 2,169 s each on 32 vCPUs (AMD EPYC, Intel Xeon).", "a perfect crystal, relaxed in PBEsol in VASP, 3 runs (1 to 9 atoms): 40 to 711 s each on 32 vCPUs (AMD EPYC, Intel Xeon).", "a perfect crystal, relaxed in RPBE in VASP, 3 runs (1 to 9 atoms): 35 to 875 s each on 32 vCPUs (AMD EPYC, Intel Xeon).", "a perfect crystal, relaxed in r²SCAN+rVV10 in VASP, 3 runs (1 to 9 atoms): 68 to 1,196 s each on 32 vCPUs (AMD EPYC).", "a reference gas, relaxed in r²SCAN in VASP, with its vibrations, 3 runs (2 to 5 atoms): 197 to 443 s each on 16 vCPUs (AMD EPYC).", "a reference gas, relaxed in PBEsol in VASP, with its vibrations, 3 runs (2 to 5 atoms): 131 to 223 s each on 16 vCPUs (AMD EPYC).", "a reference gas, relaxed in RPBE in VASP, with its vibrations, 3 runs (2 to 5 atoms): 90 to 269 s each on 16 vCPUs (AMD EPYC, Intel Xeon).", "a reference gas, relaxed in r²SCAN+rVV10 in VASP, with its vibrations, 3 runs (2 to 5 atoms): 550 to 2,214 s each on 16 vCPUs (AMD EPYC).", "single points in r²SCAN and r²SCAN+rVV10 in VASP, with Bader charges by critic2, and r²SCAN's levels on the fine mesh, 13 runs (107 to 109 atoms): 3,720 to 15,663 s each on 32 vCPUs (AMD EPYC, Intel Xeon).", "a PBEsol single point in VASP, on the coarse mesh, 13 runs (107 to 109 atoms): 585 to 968 s each on 16 vCPUs (AMD EPYC, Intel Xeon).", "a RPBE single point in VASP, on the coarse mesh, 13 runs (107 to 109 atoms): 659 to 1,229 s each on 16 vCPUs (AMD EPYC, Intel Xeon).", "a search for forms and paths with the learned potential PET-MAD-S 1.6, which only proposes structures (109 atoms): 1,063 s on 8 vCPUs (Intel Xeon).", "a search for forms and paths with the learned potential PET-OMat-S 1.0, which only proposes structures (109 atoms): 830 s on 8 vCPUs (Intel Xeon).", "the choice of the next runs, with any further paths from the learned potential PET-MAD-S 1.6, 12 runs: 2 to 151 s each on 4 vCPUs (AMD EPYC, Intel Xeon).", "a r²SCAN single point in VASP, to screen a proposed structure, 56 runs (107 to 109 atoms): 362 to 1,903 s each on 16 vCPUs (AMD EPYC, Intel Xeon).", "a r²SCAN relaxation in VASP, with the guest's force constants, 12 runs (108 to 109 atoms): 1,600 to 3,489 s each on 32 vCPUs (AMD EPYC, Intel Xeon).", "a r²SCAN search for a saddle in VASP, with the guest's force constants and a descent to its ends, 5 runs (109 atoms): 2,796 to 5,833 s each on 32 vCPUs (AMD EPYC, Intel Xeon).", "PBEsol single points in VASP, with and without spin, 4 runs (108 to 109 atoms): 1,342 to 1,779 s each on 16 vCPUs (AMD EPYC, Intel Xeon).", "a search for single sites' forms with the learned potential PET-MAD-S 1.6, which only proposes structures, 2 runs (107 atoms): 292 to 509 s each on 4 vCPUs (Intel Xeon).", "a search for single sites' forms with the learned potential PET-OMat-S 1.0, which only proposes structures, 2 runs (107 atoms): 285 to 390 s each on 4 vCPUs (Intel Xeon).", "a r²SCAN relaxation in VASP, 3 runs (107 atoms): 992 to 1,092 s each on 32 vCPUs (AMD EPYC).", "a search for the guest's forms at a vacancy with the learned potential PET-MAD-S 1.6, which only proposes structures, 4 runs (108 atoms): 129 to 264 s each on 8 vCPUs (AMD EPYC, Intel Xeon).", "a search for the guest's forms at a vacancy with the learned potential PET-OMat-S 1.0, which only proposes structures, 2 runs (108 atoms): 159 to 271 s each on 8 vCPUs (AMD EPYC, Intel Xeon)."]}